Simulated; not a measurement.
{"formula": "TiVIn2", "space_group": "P4/mmm", "property": "plasma frequency and Fermi velocity", "method": {"name": "r²SCAN", "program": "The DFT code and BoltzTraP2 26.3.1", "known_error": "In our tests on 28 metals, its plasma frequencies missed the measured ones by 13% in the median and were mostly too high, most of all in the magnets Fe and FeSn, at 1.7 and 2.6 times the measured."}, "notes": ["BoltzTraP2 interpolated the bands from 354 irreducible k-points. The sums over the Fermi surface are at 300 K, without spin–orbit coupling. The plasma frequency is Drude's, unscreened. All electrons are taken to have one mean free path λ, which isn't calculated. Correlations that make electrons heavier are left out.", "These are the figures of the magnetic order that is given, and can change much with that order.", "The remaining notes are on the crystal's structure and ground state.", "r²SCAN can give a metal moments that are too large, or that the real one lacks, and can choose the wrong order."], "structure": {"cell": {"a": 2.981, "c": 8.472}, "sites": [["Ti", "1a", 0, 0, 0], ["V", "1b", 0, 0, 0.5], ["In", "2h", 0.5, 0.5, 0.254]], "relaxed_in": "r²SCAN", "starting_structure": "a guess, made by putting other elements into a known structure and scaling its cell"}, "values": {"plasma_frequency_eV": 3.09, "rms_fermi_velocity_1e5_m_per_s": 3.44, "resistivity_times_mean_free_path_1e-16_ohm_m2": 19.6, "lowest_plasma_frequency_eV": 2.7, "highest_plasma_frequency_eV": 3.75, "resistivity_times_mean_free_path_along_best_axis_1e-16_ohm_m2": 14.2, "resistivity_times_mean_free_path_along_worst_axis_1e-16_ohm_m2": 24.1}, "ground_state": {"method": "r²SCAN", "program": "dft", "energy_above_hull_meV_per_atom": 54, "magnetic_order": "antiferromagnetic"}, "notes_on_the_results": {"notes": ["The plasma frequency is 2.70 eV in the ab plane and 3.75 along c, with a root mean square of 3.09. On their own k-mesh, these sums have 0.58 states per eV and atom at the Fermi level.", "The resistivity times λ is 24.1 × 10⁻¹⁶ Ω m² in the ab plane and 14.2 along c, with a harmonic mean of 19.6."]}, "run_times": {"this_property": ["r²SCAN single point with band energies, 5 runs (8 atoms, 576 k-points, spin-polarised): from 14 s (bands at 60 k-points) to 30 s (bands at 320 k-points) on 16 vCPUs (AMD EPYC), summing to 1.7 min.", "BoltzTraP2, band interpolation and Boltzmann transport, 3 runs (8 atoms, 10 bands): from 6 s (60 irreducible k-points) to 7 s (354 irreducible k-points) on 4 vCPUs (AMD EPYC), summing to 19 s.", "Together these used 28 vCPU-minutes."]}}